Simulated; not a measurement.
{"formula": "K4BaP2S8", "space_group": "Ibam", "property": "effective masses", "method": {"name": "r²SCAN+rVV10 without spin–orbit coupling or phonons, as the bare bands' conductivity masses, averaged over each edge's carriers at 300 K", "program": "The DFT code and BoltzTraP2 26.3.1", "known_error": "We have no test on bands as narrow as its holes', whose masses depend strongly on the functional, and whose real carriers often hop as small polarons, while in our tests the electrons' masses of 12 semiconductors were 8% off HSE06's."}, "notes": ["A carrier's mass is the harmonic mean over directions.", "The distance to the next band is the least at one k-point, among the states within 0.1 eV of the edge.", "Coordinates of k are in the reciprocal axes of the conventional cell.", "The remaining notes are on the crystal's structure and ground state.", "The gap in r²SCAN+rVV10 is typically 20 to 30% too narrow, by our tests."], "values": {"electron_mass_mₑ": 2.9, "electron_masses_by_direction_mₑ": {"along c": 1.3, "along a": 4.8, "along b": 25}, "electron_density_of_states_mass_mₑ": 3.1, "effective_density_of_conduction_states_at_300_K_per_cm3": 1.4e+20, "conduction_bottom_at": "Γ", "distance_to_the_next_conduction_band_eV": 0.01, "hole_mass_mₑ": 3.3, "hole_masses_by_direction_mₑ": {"along b": 2.9, "along c": 3.0, "along a": 4.2}, "hole_density_of_states_mass_mₑ": 6.5, "effective_density_of_valence_states_at_300_K_per_cm3": 4.1e+20, "valence_top_at": "zone-boundary point k = (0, 1, 0)", "distance_to_the_next_valence_band_eV": 0.0}, "structure": {"cell": {"a": 8.84, "b": 18.279, "c": 9.812}, "sites": [["K", "8g", 0, 0.2469, 0.25], ["K", "8j", 0.1291, 0.4188, 0], ["Ba", "4a", 0, 0, 0.25], ["P", "8j", 0.2131, 0.1319, 0], ["S", "8j", 0.0164, 0.8883, 0], ["S", "8j", 0.2512, 0.2412, 0], ["S", "16k", 0.1909, 0.416, 0.3325]], "relaxed_in": "r²SCAN+rVV10", "starting_structure": "a guess, made by putting other elements into another crystal's structure, and relaxing or resizing it with learned potentials"}, "ground_state": {"method": "r²SCAN+rVV10", "program": "dft", "energy_above_hull_meV_per_atom": 0, "magnetic_order": "none"}, "run_times": {"this_property": ["r²SCAN+rVV10 single point with band energies, 6 runs (30 atoms, 16 k-points): from 21 s (bands at 18 k-points) to 2.1 min (bands at 320 k-points) on 16 vCPUs (Intel Xeon), summing to 6.8 min.", "r²SCAN+rVV10 single point with band energies (30 atoms, 16 k-points, bands at 1 k-point): 22 s on 4 vCPUs (Intel Xeon).", "BoltzTraP2, band interpolation and Boltzmann transport (30 atoms, 13 bands, 418 irreducible k-points): 10 s on 4 vCPUs (AMD EPYC).", "Together these used 1.8 vCPU-hours."]}}